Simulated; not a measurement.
{"formula": "Ti3IrAl2N", "space_group": "Fd-3m", "property": "plasma frequency and Fermi velocity", "method": {"name": "r²SCAN", "program": "The DFT code and BoltzTraP2 26.3.1", "known_error": "In our tests on 28 metals, its plasma frequencies missed the measured ones by 13% in the median and were mostly too high, most of all in the magnets Fe and FeSn, at 1.7 and 2.6 times the measured."}, "notes": ["BoltzTraP2 interpolated the bands from 72 irreducible k-points. The sums over the Fermi surface are at 300 K, without spin–orbit coupling. The plasma frequency is Drude's, unscreened. All electrons are taken to have one mean free path λ, which isn't calculated. Correlations that make electrons heavier are left out."], "structure": {"origin_choice": 2, "cell": {"a": 11.477}, "sites": [["Ti", "48f", 0.4405, 0.125, 0.125], ["Ir", "16c", 0, 0, 0], ["Al", "32e", 0.2098, 0.2098, 0.2098], ["N", "16d", 0.5, 0.5, 0.5]], "relaxed_in": "r²SCAN", "starting_structure": "a guess, made by putting other elements into another crystal's structure, and relaxing or resizing it with learned potentials"}, "values": {"plasma_frequency_eV": 2.3, "rms_fermi_velocity_1e5_m_per_s": 2.43, "resistivity_times_mean_free_path_1e-16_ohm_m2": 24.9}, "ground_state": {"method": "r²SCAN", "program": "dft", "energy_above_hull_meV_per_atom": 0, "magnetic_order": "none"}, "notes_on_the_results": {"notes": ["On their own k-mesh, these sums have 0.47 states per eV and atom at the Fermi level."]}, "run_times": {"this_property": ["r²SCAN single point with band energies, 5 runs (28 atoms, 5×5×5 k-mesh): from 7 s (bands at 29 k-points) to 61 s (bands at 320 k-points) on 16 vCPUs, summing to 2.4 min.", "BoltzTraP2, band interpolation and Boltzmann transport, 3 runs (28 atoms, 10 bands): from 2 s (29 irreducible k-points) to 3 s (72 irreducible k-points) on 4 vCPUs (AMD EPYC), summing to 8 s.", "Together these used 39 vCPU-minutes."]}}